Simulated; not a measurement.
{"series": "Rh clusters on β-Si₃N₄(0001) with 6.0 Si–H and 6.0 NH per nm²", "what_changes": "the number of atoms", "about": "These values are gathered from the members' own records, and the series may have further members that aren't given here. A pair of members is compared in the methods that have both. The methods disagree on it if two put it in opposite orders, each by more than any stated margin, and it's otherwise too close to tell if one is within that margin. Signs are counted likewise. A percentage is null where the mean size is within the margin. Agreement between methods doesn't show that they're right.", "quantities": [{"quantity": "energy per atom over the bulk metal, in eV", "methods_and_checks": ["Slab DFT in our DFT code, on the lowest flat and heaped clusters that a search with learned potentials and DFT found. Each semilocal method relaxed those, and any hybrid's or VASP's values are single points. A positive binding is a gain. One that breaks or much stretches a bond of the slab counts as reacted, and is used only where no other was found, or where most clusters react. A cluster is heaped if an atom sits on top of others, or stands over 1.2 Å above one and clearly further from the slab, so an upright one counts. Any other is called flat, and can be tilted, puckered or even three-dimensional. Either may be a saddle. This method missed our own marks against measurements. In r²SCAN+rVV10, dimers' binding on metals had a median error of 47% (0.09 eV; always guessing the measured median gives 34%), too strong in 6 of 14, with the right sign in 10 of 11 changes over 0.1 eV. Lone atoms' binding, nearly all on metals, had a median error of 26% (0.53 eV; always guessing the measured median gives 15%), too strong in 21 of 26, with the right sign in 48 of 62 changes over 0.1 eV. Whether the flat cluster of six is the lower gave the observed wetting in 50 of 59 pairs, and wrongly said 'wets' in 9 and 'does not wet' in 0, while guessing that metals alone are wetted gets 50. No nitride, silica or passivated face was among these. The search can miss a form's lowest cluster, and the slab, its mesh or a sheet's cell can be too small. A search of twice the effort from another seed, on 25 random pairs whose surface mostly stays intact, ended over 0.1 eV lower for 8 of 129 structures and as much higher for 1 (by at most 1.2 eV, or 11% of that one's binding against free atoms). It found 6 forms that the first hadn't, and missed 3. With a denser mesh (and a metal one layer thicker) or a wider sheet, the binding per atom of 12 clusters of four against free atoms moved by at most 0.09 eV (2%). Heaped less flat moved by at most 0.11 eV (10% of its mean size), but for one case whose new search missed the lowest heap, by 2.0 eV."], "members": [{"member": "2 atoms", "note": "The surface reacts, and a lower structure may well have been missed.", "r²SCAN+rVV10": 2.13, "PBEsol": 2.03, "rev-vdW-DF2": 2.08}, {"member": "3 atoms", "note": "The surface reacts, and a lower structure may well have been missed.", "r²SCAN+rVV10": 1.8, "PBEsol": 1.71, "rev-vdW-DF2": 1.78}], "agreement": {"margin": 0.04, "all methods": {"on_each_member's_sign": {"agree": 2, "disagree": 0}, "on_each_pair's_order": {"agree": 1, "disagree": 0}}, "PBEsol against r²SCAN+rVV10": {"on_each_member's_sign": {"agree": 2, "disagree": 0}, "on_each_pair's_order": {"agree": 1, "disagree": 0}, "mean_difference": -0.095, "mean_absolute_difference_as_percent_of_the_mean_size": 4.8, "mean_absolute_difference_in_changes_between_members_as_percent_of_their_mean_size": 3.0}, "rev-vdW-DF2 against r²SCAN+rVV10": {"on_each_member's_sign": {"agree": 2, "disagree": 0}, "on_each_pair's_order": {"agree": 1, "disagree": 0}, "mean_difference": -0.035, "mean_absolute_difference_as_percent_of_the_mean_size": 1.8, "mean_absolute_difference_in_changes_between_members_as_percent_of_their_mean_size": 9.1}}}]}